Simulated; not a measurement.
{"formula": "NiB12H12", "space_group": "C2/c", "property": "magnetic ground state among collinear orders", "method": {"name": "r²SCAN+rVV10", "program": "dft", "known_error": "On insulators without a U in our tests, it told rightly whether a magnet has a net moment or is an antiferromagnet in 124 of 135, missed measured ordered moments by 0.4 μB on average, and gave an order to 9 of 22 that really have none. Its competing phases and elements may have used any of our builds. Put on one zero, their energies agreed within 0.13 meV per atom in nine of ten, but about one magnetic run in fifty ended in another state."}, "notes": ["The moments are spins alone, and a site's is that within a sphere whose radius is about 0.4 of its atom's shortest bond.", "Without a U, the gap in r²SCAN+rVV10 of a compound with moments on an open d shell can be several times too narrow."], "caution": "Some of these results are doubtful; see the notes after them.", "structure": {"cell": {"a": 6.527, "b": 12.419, "c": 11.524, "beta": 98.49}, "sites": [["Ni", "4e", 0, 0.169, 0.25], ["B", "8f", 0.01, 0.3308, 0.6011], ["B", "8f", 0.0677, 0.4495, 0.8247], ["B", "8f", 0.0674, 0.2121, 0.8247], ["B", "8f", 0.1861, 0.2595, 0.7056], ["B", "8f", 0.1858, 0.4021, 0.7053], ["B", "8f", 0.2207, 0.3309, 0.8399], ["H", "8f", 0.0231, 0.3313, 0.4997], ["H", "8f", 0.1207, 0.4702, 0.3763], ["H", "8f", 0.1195, 0.1315, 0.8761], ["H", "8f", 0.1043, 0.1686, 0.103], ["H", "8f", 0.1611, 0.0525, 0.3232], ["H", "8f", 0.1609, 0.2859, 0.3228]], "relaxed_in": "r²SCAN+rVV10", "starting_structure": "a guess, made by putting other elements into another crystal's structure, and relaxing or resizing it with learned potentials"}, "values": {"magnetic_order": "ferromagnetic", "kind_of_order_is_decided_in_this_method": false, "net_moment_μB_per_formula_unit": 2.0, "magnetisation_T": 0.1, "site_moments_μB": {"Ni": 1.47}}, "ground_state": {"method": "r²SCAN+rVV10", "program": "dft", "energy_above_hull_meV_per_atom": 0}, "notes_on_the_results": {"notes": ["The lowest orders that were compared lie within 1 meV per magnetic atom of each other, so in this method the crystal would order only below about 10 K, if at all, unless other pairs of spins couple more strongly.", "In a separate calculation of its elastic constants at 0 K, a strain lowered the structure's energy, so it came out mechanically unstable. These values are for it undistorted.", "The magnetic order is undecided, since the lowest states are too close to rank with confidence. One of them has opposed spins and no net moment, and the values are for another.", "This is the lowest state found from 11 collinear starts. With the full k-points, and relaxed only where that promised a gain, the best other state, in which the share of Ni–Ni pairs that are opposed is all at 6.51 Å, none at 6.53 Å and none at 7.01 Å, lies within 0.1 meV per Ni of it."]}}